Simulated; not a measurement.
{"title": "Ordered monolayers of R–C≡CH (R = butyl) on bare Cu(111)", "method": "Plane-wave PAW DFT in VASP 6.6.1, at 0 K with no vibrations. rev-vdW-DF2 relaxed the structures, and r²SCAN+rVV10, optB88-vdW and BEEF-vdW are single points on those. The three vdW-DFs use VASP's recommended PAW datasets at 500 eV, and r²SCAN+rVV10 harder ones at 600 eV. The single points have real-space projectors, a dipole correction and on a metal a finer mesh of k-points than the relaxations. Smearing is Gaussian, of 0.15 eV on a metal and otherwise 0.03, and energies are extrapolated to none. At each density, rigid molecules with extended chains were packed from random starts, the learned potential PET-MAD-S with D3 relaxed and varied the best of those, and DFT relaxed the lowest few. The free molecule is the lowest of up to four conformers, with its chain extended.", "known_errors": "This kind of calculation missed our marks against measured monolayers, each of which was compared at its measured density, or else at the one with the lowest energy per molecule. For 33 layers the change of work function was off by 0.5 to 0.6 eV (69 to 87%, by the functional), mostly too negative, which is about as poor as guessing one value. Only 8 of those were measured from a clean face, and there rev-vdW-DF2 was off by 0.4 eV (56%). The tilts of 22 were off by 23° (109%), mostly too large. The thicknesses of 13 were off by 18%, and the densities of 18 by 19%, both mostly too small. The energies are unchecked. A second, harder search of 55 random layers found a packing over 0.1 eV lower for 3 of them, by up to 0.3 eV (16%). It moved their changes of work function, which depend strongly on the packing, by about 0.14 eV (12%) on average, and by up to 1.6 eV. Finer k-points moved 16 layers' energies by at most 0.02 eV (0.3% on average). The layer is a perfect crystal with at most three molecules in its cell, on a flat face. So small a cell can space the heads unevenly, which overstates a layer's crowding. A real layer has disordered chains, domains and pinholes, and may rebuild the face, as thiolates do on Cu, Ag and Au by binding adatoms. The search started from the stated form of the head, with acidic protons free to move, so another form may be lower. No barrier to forming the layer, or to its falling apart, was calculated. The energies leave out the entropy that a gas loses on binding, and any solvent, so they don't by themselves say which density forms. ", "face": {"name": "bare Cu(111)", "made": "The slab was cut from the bulk crystal, with 4 atomic layers. The lowest 2 are held at the bulk's places. It keeps the lattice constants of r²SCAN+rVV10, and was relaxed again in each layer's own cell."}, "molecule": {"formula": "C₆H₁₀", "smiles": "C#CCCCC", "R": "butyl"}, "equation": "R–C≡CH → RCC* + ½ H₂", "notation": "* marks what is on the face, and a negative energy is downhill from the clean face and the gas. A tilt is from the face's normal, and the thickness runs from the clean face's highest atom to each molecule's highest, both other than H, and is averaged over the cell's molecules. The change of work function is that of the vacuum level over the face, against that under the slab.", "layers": [{"molecules_per_nm²": 5.21, "area_per_molecule_Å²": 19.2, "molecules_in_the_cell": 2, "k_points": "5×10", "energy_of_the_equation_per_molecule_eV": {"rev-vdW-DF2": -0.92, "r²SCAN+rVV10": -1.2, "optB88-vdW": -0.99, "BEEF-vdW": -0.45}, "energy_per_area_in_rev-vdW-DF2_eV_per_nm²": -4.8, "change_of_work_function_eV": {"rev-vdW-DF2": -2.02, "r²SCAN+rVV10": -2.1, "optB88-vdW": -1.97, "BEEF-vdW": -1.87}, "work_function_of_the_clean_slab_eV": {"rev-vdW-DF2": 5.07, "r²SCAN+rVV10": 4.95, "optB88-vdW": 5.08, "BEEF-vdW": 4.99}, "tilt_of_each_tail_degrees": [32, 28], "thickness_Å": 6.7, "gauche_bonds_within_the_cell's_tails": 0, "each_molecule's_bonds_to_the_face_Å": ["C–Cu 1.96, C–Cu 2.08, C–Cu 2.10", "C–Cu 1.90, C–Cu 2.13, C–Cu 2.14, C–Cu 2.26, C–Cu 2.32"], "packings_relaxed_with_the_potential": 80, "DFT's_other_packings_above_it_eV_per_molecule": [0.01, 0.01]}, {"molecules_per_nm²": 4.55, "area_per_molecule_Å²": 22.0, "molecules_in_the_cell": 1, "k_points": "8×9", "energy_of_the_equation_per_molecule_eV": {"rev-vdW-DF2": -0.92, "r²SCAN+rVV10": -1.16, "optB88-vdW": -1.02, "BEEF-vdW": -0.5}, "energy_per_area_in_rev-vdW-DF2_eV_per_nm²": -4.2, "change_of_work_function_eV": {"rev-vdW-DF2": -2.03, "r²SCAN+rVV10": -2.11, "optB88-vdW": -1.92, "BEEF-vdW": -1.88}, "work_function_of_the_clean_slab_eV": {"rev-vdW-DF2": 5.06, "r²SCAN+rVV10": 4.94, "optB88-vdW": 5.07, "BEEF-vdW": 4.98}, "tilt_of_each_tail_degrees": [49], "thickness_Å": 6.1, "gauche_bonds_within_the_cell's_tails": 0, "each_molecule's_bonds_to_the_face_Å": ["C–Cu 2.01, C–Cu 2.02, C–Cu 2.09"], "packings_relaxed_with_the_potential": 55, "DFT's_other_packings_above_it_eV_per_molecule": [0.01, 0.02]}, {"molecules_per_nm²": 3.64, "area_per_molecule_Å²": 27.4, "molecules_in_the_cell": 1, "k_points": "7×10", "energy_of_the_equation_per_molecule_eV": {"rev-vdW-DF2": -0.98, "r²SCAN+rVV10": -1.27, "optB88-vdW": -1.05, "BEEF-vdW": -0.5}, "energy_per_area_in_rev-vdW-DF2_eV_per_nm²": -3.6, "change_of_work_function_eV": {"rev-vdW-DF2": -1.77, "r²SCAN+rVV10": -1.85, "optB88-vdW": -1.72, "BEEF-vdW": -1.64}, "work_function_of_the_clean_slab_eV": {"rev-vdW-DF2": 5.07, "r²SCAN+rVV10": 4.95, "optB88-vdW": 5.08, "BEEF-vdW": 4.98}, "tilt_of_each_tail_degrees": [66], "thickness_Å": 4.9, "gauche_bonds_within_the_cell's_tails": 0, "each_molecule's_bonds_to_the_face_Å": ["C–Cu 2.00, C–Cu 2.01, C–Cu 2.08, C–Cu 2.42"], "packings_relaxed_with_the_potential": 55, "DFT's_other_packings_above_it_eV_per_molecule": [0.08, 0.1]}], "between_the_densities": {"molecules_per_nm²_with_the_lowest_energy_per_molecule": {"rev-vdW-DF2": 3.64, "r²SCAN+rVV10": 3.64, "optB88-vdW": 3.64, "BEEF-vdW": 3.64}, "one_density_is_within_0.05_eV_of_the_lowest_in_every_method": true, "energy_of_each_added_molecule_eV": {"from 3.64 to 4.55 per nm²": {"rev-vdW-DF2": -0.7, "r²SCAN+rVV10": -0.7, "optB88-vdW": -0.9, "BEEF-vdW": -0.5}, "from 4.55 to 5.21 per nm²": {"rev-vdW-DF2": -0.9, "r²SCAN+rVV10": -1.5, "optB88-vdW": -0.8, "BEEF-vdW": -0.1}}, "note": "An added molecule's energy is a small difference between two layers, which magnifies their errors several times."}, "structure_of_one_layer": {"molecules_per_nm²": 4.55, "cell_Å": [[-2.518, 4.36, 0.0], [-3.776, -2.18, 0.0], [0.0, 0.0, 30.0]], "atoms_Å": ["Cu -2.52 1.45 1.00 held", "Cu -1.26 0.73 3.06 held", "Cu 0.01 0.02 5.12", "Cu -5.01 1.46 7.15", "Cu -1.26 -0.73 1.00 held", "Cu -2.52 2.91 3.06 held", "Cu -1.24 2.18 5.12", "Cu -3.75 -0.71 7.21", "Cu -3.78 -0.73 1.00 held", "Cu -2.52 -1.45 3.06 held", "Cu -3.73 2.21 5.19", "Cu -2.52 1.46 7.29", "Cu -5.04 1.45 1.00 held", "Cu -3.78 0.73 3.06 held", "Cu -2.51 0.00 5.14", "Cu -1.24 -0.74 7.29", "C -1.26 0.72 8.68", "C -0.66 1.09 9.71", "C 0.05 1.52 10.90", "C 1.11 0.51 11.38", "C 1.72 0.96 12.72", "C 2.76 -0.01 13.27", "H -0.68 1.70 11.72", "H 0.54 2.49 10.69", "H 0.65 -0.48 11.48", "H 1.90 0.43 10.61", "H 2.17 1.96 12.59", "H 0.91 1.09 13.46", "H 3.55 -0.20 12.53", "H 2.31 -0.99 13.52", "H 3.24 0.38 14.18"]}, "run_times": ["rev-vdW-DF2 relaxation of a molecule in VASP, with the learned potential PET-MAD-S choosing the steps (16 atoms): 193 s on 32 vCPUs (AMD EPYC).", "single points of a molecule in VASP, in rev-vdW-DF2, optB88-vdW, BEEF-vdW (16 atoms): 269 s on 32 vCPUs (AMD EPYC).", "single points of a molecule in VASP, in r²SCAN+rVV10 (16 atoms): 218 s on 32 vCPUs (AMD EPYC).", "rev-vdW-DF2 relaxation of a molecule in VASP, with the learned potential PET-MAD-S choosing the steps (2 atoms): 160 s on 8 vCPUs (AMD EPYC).", "single points of a molecule in VASP, in rev-vdW-DF2, optB88-vdW, BEEF-vdW (2 atoms): 206 s on 8 vCPUs (AMD EPYC).", "single points of a molecule in VASP, in r²SCAN+rVV10 (2 atoms): 183 s on 8 vCPUs (AMD EPYC).", "search over packings with the learned potential PET-MAD-S and D3 (58 atoms): 293 s on 32 vCPUs (AMD EPYC).", "rev-vdW-DF2 relaxation in VASP, with the learned potential PET-MAD-S choosing the steps, 3 runs (58 atoms): 1,349 to 1,498 s each on 32 vCPUs (AMD EPYC).", "rev-vdW-DF2 relaxation in VASP, with the learned potential PET-MAD-S choosing the steps, 13 runs (16 to 35 atoms): 337 to 1,605 s each on 16 vCPUs (AMD EPYC, Intel Xeon).", "single points in VASP, in rev-vdW-DF2, optB88-vdW, BEEF-vdW (58 atoms): 1,193 s on 32 vCPUs (AMD EPYC).", "single points in VASP, in r²SCAN+rVV10, 6 runs (16 to 58 atoms): 574 to 1,895 s each on 32 vCPUs (AMD EPYC).", "single points in VASP, in rev-vdW-DF2, with spin (58 atoms): 665 s on 32 vCPUs (AMD EPYC).", "single points in VASP, in rev-vdW-DF2, optB88-vdW, BEEF-vdW, 7 runs (16 to 35 atoms): 885 to 2,255 s each on 16 vCPUs (AMD EPYC).", "search over packings with the learned potential PET-MAD-S and D3, 2 runs (31 to 35 atoms): 133 to 216 s each on 16 vCPUs (AMD EPYC).", "single points in VASP, in rev-vdW-DF2, with spin, 2 runs (31 to 35 atoms): 371 to 588 s each on 16 vCPUs (AMD EPYC, Intel Xeon)."]}